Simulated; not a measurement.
{"formula": "V12MnSn3", "space_group": "Pmmm", "property": "magnetic ground state among collinear orders", "method": {"name": "r²SCAN", "program": "dft", "known_error": "On metals of V to Ni other than oxides and halides in our tests, it told rightly whether a magnet has a net moment or is an antiferromagnet in 82 of 96, made strong magnets' net moments 14% too large on average, and gave moments to 13 of 22 that have no magnetic order. Its competing phases and elements may have used any of our builds. Put on one zero, their energies agreed within 0.13 meV per atom in nine of ten, but about one magnetic run in fifty ended in another state."}, "notes": ["The moments are spins alone, and a site's is that within a sphere whose radius is about 0.4 of its atom's shortest bond.", "A label such as V1 counts that element's sites, in the structure's order.", "The values with spin–orbit coupling rest on a further run, with no atom moved and the spins started along c. All the others leave it out.", "Plain r²SCAN's moments in the antiferromagnetic metals that we tested were about right where the measured ones are large, but 1 to 2 μB too high where those are about 2 μB or less. Plain r²SCAN also gives moments, small or large, to many metals that have no magnetic order."], "caution": "Some of these results are doubtful; see the notes after them.", "structure": {"cell": {"a": 4.905, "b": 4.871, "c": 9.761}, "sites": [["V", "2m", 0, 0.2619, 0], ["V", "2n", 0, 0.2475, 0.5], ["V", "2s", 0.5, 0, 0.1143], ["V", "2s", 0.5, 0, 0.3696], ["V", "4x", 0.2623, 0.5, 0.238], ["Mn", "1f", 0.5, 0.5, 0], ["Sn", "1h", 0.5, 0.5, 0.5], ["Sn", "2q", 0, 0, 0.249]], "relaxed_in": "r²SCAN", "starting_structure": "a guess, made by putting other elements into a known structure and scaling its cell"}, "values": {"magnetic_order": "antiferromagnetic", "kind_of_order_is_decided_in_this_method": false, "net_moment_μB_per_formula_unit": 0.0, "site_moments_μB": {"V1": [0.26, -0.26], "V3": [0.46, -0.46], "V4": [0.65, -0.65], "V5": [0.56, -0.56], "Mn": [2.53, -2.53]}, "with_spin_orbit": {"sizes_of_spin_moments_μB": {"V": {"from": 0.0, "to": 0.67}, "Mn": 2.51}}, "without_it_on_the_same_k_points": {"sizes_of_spin_moments_μB": {"V": {"from": 0.0, "to": 0.67}, "Mn": 2.52}}, "list_of_orders": [{"order": "the ground state's order (spins opposed in all of the Mn–Mn pairs at 9.76 Å)", "energy_meV_per_magnetic_atom": -1.7}, {"order": "parallel spins on Mn with V1, V3 and V5 opposed", "energy_meV_per_magnetic_atom": 0}, {"order": "no moments", "energy_meV_per_magnetic_atom": 39}]}, "ground_state": {"method": "r²SCAN", "program": "dft", "energy_above_hull_meV_per_atom": 53}, "notes_on_the_results": {"notes": ["By their coarse meshes of k-points, the list's energies can be several meV off.", "The magnetic order is undecided, since the lowest states are too close to rank with confidence. One of them has a net moment of 1.2 μB per formula unit, and the values are for another. Spins are parallel out to 2.33 Å, and opposed in all of the V4–V4 pairs at 2.55 Å and in none of the V5–V5 pairs at 2.57 Å. That leaves out the V atoms with smaller moments. The spins form alternating (001) layers, 1.3 to 2.5 Å apart.", "This is the lowest state found from 20 collinear starts. The list's distances and energies, per magnetic atom, are from rougher runs with fewer k-points, on the structure relaxed from parallel spins. With the two compared states relaxed and with the full k-points, this state lies 2.1 meV per magnetic atom below the state whose large Mn spins are parallel. The atoms that count as magnetic here are half of the V and all of the Mn."]}}